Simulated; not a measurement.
{"reaction": "Al(CH3)2Cl + PH3 → Al(CH3)(PH2)Cl + CH4", "what": "Protolysis in the gas: the PH2 of PH3 takes the place of CH3 on Al, and that leaves with its H.", "about": "One reaction of two uncharged molecules in the gas. The first is a precursor for atomic layer or chemical vapour deposition, a fragment of one or the product of its earlier exchanges, and the other a co-reactant, etchant, by-product or radical that it may meet. Such reactions run where doses overlap, and are only analogues of those on a surface. The reaction was listed by rule, so the same pair may react faster in another way, and its molecules may never have been made. Each is taken as a monomer, though some, such as BH3 and many of Al's, dimerise. Formulas show which atoms are joined, and no multiple bonds.", "method": {"program": "PySCF 2.15.1, in Gaussian basis sets with density fitting. Elements beyond Kr have scalar-relativistic core potentials, and lighter ones no relativity.", "search": "The learned potential OrbMol-v2 searched each molecule's shapes, conformers and spins. It sought the path from random guesses with the bonds half made, and by drawing the free molecules together, and followed each saddle down on both sides. Isomers of one complex are taken to interconvert freely.", "structures": "The lowest few forms of each molecule and the lowest path's saddles were relaxed in ωB97X-D3(BJ), in def2-TZVP with def2-SVP on C and H. So were that path's intermediates, and the reactants' complex and the deepest one where the potential binds them by over 34 kJ/mol, in one whole spin. That functional also gave the harmonic vibrations (by finite differences), the dipoles, the Mayer bond orders and the Hirshfeld charges, whose free atoms are spherical, spin-restricted Hartree–Fock ones.", "energies": "Single points on those structures in def2-TZVPD, with no counterpoise correction. ωB97M-V is the main method, and each molecule has the spin that is lowest in it. Open shells are unrestricted, and so is a singlet saddle, pair's complex or molecule with a partly filled d shell, where ωB97X-D3(BJ) finds that lower. Those states were tested for stability only in that functional, from which the others start. The d⁰ molecules of Cr, Ru and Os were tested too, unless a doubt says otherwise, but are taken as open shells only where all four functionals prefer that by 8 kJ/mol or more, since exact exchange favours it. Other singlet molecules are restricted and untested. r²SCAN has no exact exchange, and usually puts barriers too low. Spin–orbit coupling is left out, but for the levels of free O, OH and halogen atoms, which are from separate first-order PBE0 runs in our DFT code.", "CCSD(T)": "On restricted Hartree–Fock orbitals with a frozen core, in def2-TZVPP, plus MP2's change on going to def2-QZVPP. It isn't extrapolated to a complete basis. Transition metals' outer s and p shells, and the d shells of Ga to Br and In to I, are correlated in these valence bases with no counterpoise correction, which overbinds their saddles and complexes (by up to 26 kJ/mol, or 39%, in a few tests in MP2).", "thermal_terms": "Ideal gases at 1 bar, of rigid rotors with unscaled harmonic vibrations, each in one conformer. The entropy of modes under about 100 cm⁻¹ is damped by Grimme's formula. All the methods share these terms.", "rates": "Transition-state theory from the free reactants over each saddle, with Eckart's tunnelling. That is in series with their meeting, as hard spheres 5 Å across, and with the products' parting, by detailed balance with such a meeting (or for a single product, with its falling apart at kT/h). They're forward rates, in the limit of high pressure, with any complex in a steady state. An error of 10 kJ/mol changes one eightfold at 300 °C. The shared entropies' error can be tenfold too, and isn't in the spread."}, "known_errors": ["Against measurements on small molecules, ωB97M-V missed three of our five marks. Its reaction enthalpies are off by 7 kJ/mol on average (8%) in 27 cases with no transition metal, which passed, and by 20 (24%) in 14 with one, which missed. Its 16 rates of abstraction are off threefold on average, which passed. Its 12 other rates are off twentyfold, and their changes between like cases by 106%, which missed. The worst are its only two of transition metals: Ti(NMe2)4 with NH3 is ten million times too slow, for no known reason, and Fe(CO)4 with H2, which changes spin, 20,000 times too fast. Its 20 activation energies are off by 7 kJ/mol (42%), which missed. In that order CCSD(T), which lacks that Ti case, is off by 6%, 16%, elevenfold, eightfold and 21%. Four more cases have no calculated rate. Nearly all the rates are of silanes and germanes, and none is of Mo, W, Ru, Rh or Ir, nor of an exchange between centres, a silylation, an addition to an oxo or a transfer of O.", "In 47 random cases with a rate, most of them small, a separate search from other random starts gave one over ten times higher in 1 (2%), by 300,000 times, and over ten times lower in 2.", "DFT refines only the potential's lowest saddle for a stage, unless that fails. "], "molecules": {"Al(CH3)2Cl": {"spin": "singlet", "reacting_bonds": ["Al–C 1.94 Å, order 1.10"], "charges_e": ["Al +0.58"], "dipole_D": 2.18, "symmetry_number": 2}, "PH3": {"spin": "singlet", "reacting_bonds": ["H–P 1.42 Å, order 0.98"], "dipole_D": 0.72, "symmetry_number": 3}, "Al(CH3)(PH2)Cl": {"spin": "singlet", "reacting_bonds": ["Al–P 2.30 Å, order 1.10"], "charges_e": ["Al +0.50"], "dipole_D": 2.0, "symmetry_number": 1}, "CH4": {"spin": "singlet", "reacting_bonds": ["H–C 1.10 Å, order 1.00"], "dipole_D": 0.0, "symmetry_number": 12}}, "reaction_enthalpy_at_298_K_kJ_mol": {"ωB97M-V": -40.2, "PW6B95-D3(BJ)": -47.6, "PBE0-D3(BJ)": -50.0, "r²SCAN-D4": -48.1, "CCSD(T)": -44.7, "range": "9.8 kJ/mol, 21% of their mean size", "signs": "agree"}, "of_which_zero_point_kJ_mol": 7.2, "reaction_entropy_at_298_K_J_mol_K": -5.5, "ωB97M-V_reaction_free_energy_at_1_bar_kJ_mol": {"100 °C": -38.3, "200 °C": -38.0, "300 °C": -37.7, "400 °C": -37.4}, "paths": [{"whole_spin": "singlet", "tries": 192, "path": "The lowest found. A lower one may exist.", "stages": [{"saddle_between": "the reactants' complex and the products' complex, by descents in DFT", "imaginary_mode_cm-1": "1316i", "enthalpy_over_the_free_reactants_at_298_K_kJ_mol": {"ωB97M-V": 104.4, "PW6B95-D3(BJ)": 90.0, "PBE0-D3(BJ)": 73.5, "r²SCAN-D4": 67.7, "CCSD(T)": 102.7, "range": "36.7 kJ/mol, 42% of their mean size", "signs": "agree"}, "of_which_zero_point_kJ_mol": 2.2, "entropy_at_298_K_J_mol_K": -152.9, "parting": ["Al–C 2.08 Å, order 0.70", "H–P 1.78 Å, order 0.44"], "forming": ["Al–P 2.47 Å, order 0.58", "H–C 1.53 Å, order 0.28"], "other_bonds_between_the_two": ["Al–H 1.71 Å, order 0.25"], "charge_on_the_first_reactants_atoms_e": -0.03, "structure_Å": "Al 0.00 0.00 0.00; C 1.85 -0.53 0.79; H 1.33 -1.06 1.62; H 2.55 0.16 1.28; H 2.40 -1.28 0.21; C -0.82 -1.43 -1.01; H -1.16 -2.24 -0.34; H -0.11 -1.87 -1.73; H -1.70 -1.08 -1.57; Cl -0.99 1.22 1.41; P 1.02 1.63 -1.55; H 2.07 1.03 -2.27; H 1.60 0.52 -0.28; H 1.80 2.55 -0.81"}], "lowest_complexes_found": [{"what": "the reactants' complex", "enthalpy_over_the_free_reactants_at_298_K_kJ_mol": {"ωB97M-V": -44.8, "PW6B95-D3(BJ)": -49.7, "PBE0-D3(BJ)": -55.9, "r²SCAN-D4": -52.6, "range": "11.1 kJ/mol, 22% of their mean size", "signs": "agree"}, "entropy_at_298_K_J_mol_K": -142.0, "parting": ["Al–C 1.95 Å, order 1.07", "H–P 1.41 Å, order 0.96"], "forming": ["Al–P 2.52 Å, order 0.46", "H–C 3.90 Å, order 0.00"], "charge_on_the_first_reactants_atoms_e": -0.29}]}], "rates": {"°C": [100, 200, 300, 400], "log10_rate_constant_cm3_per_molecule_and_s": {"ωB97M-V": [-28.4, -25.3, -23.2, -21.7], "PW6B95-D3(BJ)": [-26.4, -23.7, -21.9, -20.6], "PBE0-D3(BJ)": [-24.1, -21.9, -20.4, -19.3], "r²SCAN-D4": [-23.3, -21.3, -19.9, -18.8], "CCSD(T)": [-28.1, -25.1, -23.0, -21.5], "range": [5.1, 4.0, 3.3, 2.9]}, "ωB97M-V_log10_chance_per_collision": [-19.0, -16.0, -13.9, -12.4], "ωB97M-V_limited_at_300_°C_by": "a saddle", "ωB97M-V_tunnelling_factor_at_the_highest_saddle": [3.9, 2.2, 1.7, 1.4]}, "run_times": ["search over shapes, conformers and spins, with the learned potential OrbMol-v2, 4 runs (4 to 10 atoms): 9 to 28 s each on 4 vCPUs (AMD EPYC, Intel Xeon).", "ωB97X-D3(BJ) relaxations and vibrations, and single points in four functionals, in PySCF, 4 runs (4 to 10 atoms): 15 to 335 s each on 4 vCPUs (AMD EPYC, Intel Xeon).", "search for a reaction's path, with the learned potential OrbMol-v2, 2 runs (14 atoms): 287 to 752 s each on 16 vCPUs (AMD EPYC).", "ωB97X-D3(BJ) saddle search and vibrations, and single points in four functionals, in PySCF (14 atoms): 1,017 s on 8 vCPUs (AMD EPYC).", "ωB97X-D3(BJ) relaxation of a complex, its vibrations, and single points in four functionals, in PySCF (14 atoms): 362 s on 8 vCPUs (AMD EPYC).", "CCSD(T) in a triple-zeta basis, and MP2 in that and a quadruple-zeta one, in PySCF (14 atoms): 973 s on 16 vCPUs (Intel Xeon).", "CCSD(T) in a triple-zeta basis, and MP2 in that and a quadruple-zeta one, in PySCF, 2 runs (9 to 10 atoms): 111 to 167 s each on 8 vCPUs (AMD EPYC).", "CCSD(T) in a triple-zeta basis, and MP2 in that and a quadruple-zeta one, in PySCF, 2 runs (4 to 5 atoms): 7 s each on 4 vCPUs (AMD EPYC)."]}